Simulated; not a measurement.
{"property": "how strain changes a point defect's energies", "host": "wurtzite GaN", "formula": "GaN", "defect": "Mn on a site of Ga", "symbol": "Mn_Ga", "method": "Plane-wave PAW DFT, in a supercell of 300 sites with one k-point at Γ, Gaussian smearing of 0.01 eV and no symmetry, at 0 K and without vibrations, dispersion or spin–orbit coupling. Each charge starts from its own lowest site, structure and spin, which a search of many sites, rebonded shapes and random moves had found in r²SCAN and HSE06, without strain and with an older build. HSE06 relaxed the atoms to 0.005 eV/Å without strain, and to 0.01 at each strain of the series. DD-r²SCAN and r²SCAN each moved the atoms again, without strain. Each method has its own lattice and elastic constants, and its cutoff's middle is 510 eV in HSE06, 570 eV in DD-r²SCAN and 570 eV in r²SCAN. DD-r²SCAN is a dielectric-dependent global hybrid on r²SCAN, whose 18.4% of exact exchange is the inverse of r²SCAN's optical permittivity. G₀W₀ gives only the slope of the host's gap, on r²SCAN's orbitals and lattice and among 6×6×2 k-points, and warned that its gap or screening isn't converged. Each relaxed cell was searched for lower electronic states, with an open shell's net spin held. A strained one starts from the unstrained structure and magnetic order, so another form may come lower under strain. Dipoles come from the stress less the perfect supercell's, averaged over the defect's own symmetry. Charged formation energies have Kumagai and Oba's correction, with r²SCAN's static permittivity and its slope in the strain. Their dipoles take the band edge's own slope, in place of the program's estimated offset.", "known_error": "Against measurements, and as a share of their mean size, HSE06 missed the volumes of 12 dopants in Si, Ge, GaAs and diamond by 20% on average, the pressure shifts of 16 levels in Si, Ge, GaAs and InP by 19%, and the traceless dipoles of 6 defects in Si and diamond by 26%, with every clear sign right. Most of those levels' shifts are largely the band's own. No other host was checked, and so no oxide or nitride.", "definitions": "Strain and stress are positive in tension. The conventional cell's a lies along x and its b in the plane of x and y, and tensors are listed as xx, yy, zz, yz, xz and xy. The elastic dipole is minus the formation energy's slope in the strain, with the atoms' chemical potentials fixed. The relaxation volume is that energy's slope in the pressure, where 1 Å³ is 6.24 meV/GPa. It's the crystal's change of volume at a fixed number of sites. An atom's listed neighbours are only its nearest, and may leave out bonds that are over about a tenth longer. A charged defect's values depend on where its electrons go, and have the Fermi level tied to the valence band's top unless they name the conduction band. Where a strain splits either edge, dipoles and slopes take its mean, while the series takes the highest valence state and the lowest conduction one. Under biaxial strain the crystal is a film on the named plane with a free face, and under uniaxial stress a bar along the named direction with free sides, both by linear elasticity. Planes or directions that are alike in HSE06 are listed apart where another method tells them apart. They may be alike only by chance. Otherwise that method's state has less symmetry, or a slight distortion was averaged away in HSE06, and then which of them is singled out is arbitrary. Slopes are for the printed orientation under each equivalent plane or direction. The series takes at each sign the one that lowers the energy most, as if the defect could turn. Each charge is oriented and turned by itself, so the difference of two charges' printed slopes needn't be a level's. The values hold only for the printed form and its copies under the host's symmetry. Any form on an unlike site or along an unlike bond (basal instead of along c, or the reverse) wasn't strained, though it can lie close in energy and have slopes of the other sign.", "notes": ["By the search it can also take the charge +2, at which it wasn't strained.", "In r²SCAN the dipole of the charge +1 has other axes than in HSE06, so that state has turned or taken another distortion.", "At a biaxial strain of -1% in HSE06, the charge +1 may have changed its form, as its energy is 35 meV lower than the stresses account for.", "In r²SCAN the dipole of the charge 0 has other axes than in HSE06, so that state has turned or taken another distortion.", "At a biaxial strain of -1% in HSE06, the charge 0 may have changed its form, as its energy is 24 meV lower than the stresses account for."], "host_crystal": {"space_group": "P6_3mc", "a_b_c_Å": {"HSE06": [3.185, 3.185, 5.178], "DD-r²SCAN": [3.171, 3.171, 5.157], "r²SCAN": [3.184, 3.184, 5.184]}, "volume_per_atom_Å3": {"HSE06": 11.37, "DD-r²SCAN": 11.23, "r²SCAN": 11.38}, "bulk_modulus_GPa": {"HSE06": 199, "DD-r²SCAN": 209, "r²SCAN": 196}, "elastic_constants_in_HSE06_GPa": {"C11": 368, "C12": 134, "C13": 96, "C33": 402, "C44": 101, "C66": 117}, "band_gap_eV": {"HSE06": 3.22, "DD-r²SCAN": 3.81, "r²SCAN": 2.37}, "gap_under_pressure_meV_per_GPa": {"HSE06": 38.6, "DD-r²SCAN": 37.6, "r²SCAN": 35.7, "G₀W₀": 46.2}, "dipole_to_add_per_unit_charge_for_the_conduction_band_in_HSE06_eV": [5.9, 5.9, 11.2, 0.0, 0.0, 0.0]}, "states": [{"charge": 1, "net_spin_μB": 3, "structure_in_HSE06": {"point_group_within_0.04_Å": "m", "in_words": "One Mn has 4 N at 1.87 to 1.95 Å, and lies on a site of Ga, which in the perfect crystal has 4 neighbours at a mean 1.95 Å. The largest moments, in μB, are 2.95 on Mn.", "nearest_atoms_Å": ["Mn 0.00 0.00 0.00", "N -0.01 0.01 1.87", "N -0.05 1.78 -0.57", "N -1.57 -0.85 -0.57", "N 1.60 -0.93 -0.60"]}, "Bader_charges_and_volumes_in_HSE06": "Mn +1.66 e and 8.8 Å³; the perfect host's Ga +1.69 e and 9.1 Å³; the perfect host's N -1.69 e and 13.7 Å³", "elastic_dipole_eV": {"HSE06": [3.1, 0.5, -4.5, 0.4, -0.6, -2.3], "DD-r²SCAN": [3.4, 0.8, -4.2, 0.5, -0.9, -2.2], "r²SCAN": [0.6, 3.6, -4.6, 0.1, 0.2, -2.6]}, "relaxation_volume_Å3": {"HSE06": -0.3, "DD-r²SCAN": 0.0, "r²SCAN": -0.1}, "relaxation_volume_with_the_Fermi_level_at_the_conduction_band_Å3": {"HSE06": 5.9, "DD-r²SCAN": 6.0, "r²SCAN": 5.6}, "slopes_of_the_formation_energy": {"meV_per_%_of_biaxial_strain": {"(0 0 1)": {"HSE06": -57, "DD-r²SCAN": -63, "r²SCAN": -64}}, "meV_per_%_of_strain_under_uniaxial_stress": {"[1 0 0]": {"HSE06": -37, "DD-r²SCAN": -38, "r²SCAN": -2}, "[1 1 0]": {"HSE06": 15, "DD-r²SCAN": 13, "r²SCAN": -2}, "[0 1 0]": {"HSE06": -37, "DD-r²SCAN": -38, "r²SCAN": -61}}}}, {"charge": 0, "net_spin_μB": 4, "structure_in_HSE06": {"point_group_within_0.04_Å": "m", "in_words": "One Mn has 4 N at 1.92 to 2.01 Å, and lies on a site of Ga, which in the perfect crystal has 4 neighbours at a mean 1.95 Å. The largest moments, in μB, are 3.66 on Mn.", "nearest_atoms_Å": ["Mn 0.00 0.00 0.00", "N 0.00 0.01 1.91", "N -0.01 1.87 -0.60", "N 1.64 -0.97 -0.64", "N -1.64 -0.97 -0.64"]}, "Bader_charges_and_volumes_in_HSE06": "Mn +1.57 e and 9.7 Å³", "elastic_dipole_eV": {"HSE06": [3.3, 3.9, -1.9, 1.2, 0.0, 0.0], "DD-r²SCAN": [4.2, 4.2, -2.1, 0.0, 0.0, 0.0], "r²SCAN": [0.5, 3.1, 1.0, 1.3, 2.3, -2.2]}, "relaxation_volume_Å3": {"HSE06": 1.4, "DD-r²SCAN": 1.6, "r²SCAN": 1.3}, "slopes_of_the_formation_energy": {"meV_per_%_of_biaxial_strain": {"(0 0 1)": {"HSE06": -81, "DD-r²SCAN": -94, "r²SCAN": -32}}, "meV_per_%_of_strain_under_uniaxial_stress": {"[1 0 0]": {"HSE06": -23, "DD-r²SCAN": -32, "r²SCAN": 6}, "[1 1 0]": {"HSE06": -30, "DD-r²SCAN": -32, "r²SCAN": 6}, "[0 1 0]": {"HSE06": -30, "DD-r²SCAN": -32, "r²SCAN": -45}}}}, {"charge": -1, "net_spin_μB": 5, "structure_in_HSE06": {"point_group_within_0.04_Å": "3m", "in_words": "One Mn has 4 N at 2.07 to 2.08 Å, and lies on a site of Ga, which in the perfect crystal has 4 neighbours at a mean 1.95 Å. The largest moments, in μB, are 4.41 on Mn.", "nearest_atoms_Å": ["Mn 0.00 0.00 0.00", "N 1.70 -0.98 -0.68", "N 0.00 1.96 -0.68", "N -1.70 -0.98 -0.68", "N 0.00 0.00 2.08"]}, "Bader_charges_and_volumes_in_HSE06": "Mn +1.33 e and 11.0 Å³", "elastic_dipole_eV": {"HSE06": [4.8, 4.8, 7.2, 0.0, 0.0, 0.0], "DD-r²SCAN": [5.1, 5.1, 7.6, 0.0, 0.0, 0.0], "r²SCAN": [3.8, 3.8, 6.7, 0.0, 0.0, 0.0]}, "relaxation_volume_Å3": {"HSE06": 4.5, "DD-r²SCAN": 4.6, "r²SCAN": 3.9}, "relaxation_volume_with_the_Fermi_level_at_the_conduction_band_Å3": {"HSE06": -1.7, "DD-r²SCAN": -1.5, "r²SCAN": -1.8}, "slopes_of_the_formation_energy": {"meV_per_%_of_biaxial_strain": {"(0 0 1)": {"HSE06": -61, "DD-r²SCAN": -66, "r²SCAN": -45}}, "meV_per_%_of_strain_under_uniaxial_stress": {"[1 0 0], [1 1 0], [0 1 0]": {"HSE06": -21, "DD-r²SCAN": -22, "r²SCAN": -15}}}}], "levels": [{"transition": "(+1/0)", "above_the_valence_band_eV": {"HSE06": 0.89, "DD-r²SCAN": 1.07, "r²SCAN": 0.82}, "growth_of_its_distance_from_the_valence_band_meV_per_GPa": {"HSE06": 10, "DD-r²SCAN": 10, "r²SCAN": 8}, "growth_of_its_distance_from_the_conduction_band_meV_per_GPa": {"HSE06": 28, "DD-r²SCAN": 28, "r²SCAN": 27}}, {"transition": "(0/-1)", "above_the_valence_band_eV": {"HSE06": 1.63, "DD-r²SCAN": 1.83, "r²SCAN": 1.44}, "growth_of_its_distance_from_the_valence_band_meV_per_GPa": {"HSE06": 19, "DD-r²SCAN": 19, "r²SCAN": 17}, "growth_of_its_distance_from_the_conduction_band_meV_per_GPa": {"HSE06": 19, "DD-r²SCAN": 19, "r²SCAN": 19}}], "agreement_of_the_methods": "Each of the defect's volumes and slopes has 3 methods. Of the 18 that aren't close to zero, they differ on the sign of 3 (the uniaxial slope for the charge +1 on [1 1 0], the uniaxial slope for the charge 0 on [1 0 0] and the uniaxial slope for the charge 0 on [1 1 0]), and their range is a median 26% of the largest size. They agree on the order of the charges' volumes.", "series_in_HSE06": {"hydrostatic_pressure": {"volume_change_%": [-1.5, 0.0, 1.5], "pressure_GPa": [3.09, 0.0, -2.88], "band_gap_eV": [3.341, 3.225, 3.11], "charge_+1": {"change_in_formation_energy_meV": [-6, 0, 4], "the_same_at_the_conduction_band_meV": [110, 0, -111], "mean_distance_from_Mn_to_its_4_nearest_N_Å": [1.881, 1.891, 1.9]}, "charge_0": {"change_in_formation_energy_meV": [26, 0, -26], "mean_distance_from_Mn_to_its_4_nearest_N_Å": [1.965, 1.976, 1.986]}, "charge_-1": {"change_in_formation_energy_meV": [83, 0, -84], "mean_distance_from_Mn_to_its_4_nearest_N_Å": [2.062, 2.074, 2.086]}, "(+1/0)_above_the_valence_band_eV": [0.917, 0.886, 0.855], "(0/-1)_above_the_valence_band_eV": [1.69, 1.633, 1.575]}, "biaxial_strain_on_(0 0 1)": {"strain_%": [-2.0, -1.0, 0.0, 1.0, 2.0], "stress_GPa": [-9.77, -4.71, 0.0, 4.37, 8.4], "volume_change_per_unit_strain": 1.52, "band_gap_eV": [3.321, 3.282, 3.225, 3.094, 2.944], "rise_of_the_valence_top_beyond_its_mean_slope_meV": [15, 4, 0, 62, 137], "charge_+1": {"change_in_formation_energy_meV": [-62, -23, 0, 0, 5], "the_same_at_the_conduction_band_meV": [35, 34, 0, -131, -276], "mean_distance_from_Mn_to_its_4_nearest_N_Å": [1.872, 1.881, 1.891, 1.901, 1.912]}, "charge_0": {"change_in_formation_energy_meV": [12, 16, 0, -89, -182], "mean_distance_from_Mn_to_its_4_nearest_N_Å": [1.955, 1.965, 1.976, 1.988, 2.0]}, "charge_-1": {"change_in_formation_energy_meV": [93, 54, 0, -126, -269], "mean_distance_from_Mn_to_its_4_nearest_N_Å": [2.048, 2.061, 2.074, 2.087, 2.101]}, "(+1/0)_above_the_valence_band_eV": [0.959, 0.925, 0.886, 0.797, 0.698], "(0/-1)_above_the_valence_band_eV": [1.714, 1.67, 1.633, 1.596, 1.546]}, "uniaxial_stress_along_[1 0 0]_unless_another_is_named": {"strain_%": [-1.0, 0.0, 1.0], "stress_GPa": [-3.15, 0.0, 3.02], "volume_change_per_unit_strain": 0.52, "band_gap_eV": [3.206, 3.225, 3.166], "rise_of_the_valence_top_beyond_its_mean_slope_meV": [39, 0, 36], "charge_+1": {"direction": ["[1 1 0]", null, "[1 0 0]"], "change_in_formation_energy_meV": [20, 0, -24], "the_same_at_the_conduction_band_meV": [1, 0, -83], "mean_distance_from_Mn_to_its_4_nearest_N_Å": [1.887, 1.891, 1.894]}, "charge_0": {"direction": ["[1 0 0]", null, "[1 1 0]"], "change_in_formation_energy_meV": [-20, 0, -44], "mean_distance_from_Mn_to_its_4_nearest_N_Å": [1.973, 1.976, 1.978]}, "charge_-1": {"change_in_formation_energy_meV": [-20, 0, -58], "mean_distance_from_Mn_to_its_4_nearest_N_Å": [2.069, 2.074, 2.078]}, "(+1/0)_above_the_valence_band_eV": [0.846, 0.886, 0.865], "(0/-1)_above_the_valence_band_eV": [1.633, 1.633, 1.619]}}, "run_times": ["HSE06 relaxation and search for lower states of the perfect supercell, in the DFT code (300 atoms): 44 s on one H100.", "HSE06 relaxation and search for lower states, in the DFT code, 5 runs (300 atoms): 50 to 123 s each on one H200.", "HSE06 relaxations and searches for lower states under strain of the perfect supercell, in the DFT code, 4 runs (300 atoms): 83 to 145 s each on one H200.", "HSE06 relaxations and searches for lower states under strain, in the DFT code, 3 runs (300 atoms): 289 to 654 s each on one H200.", "DD-r²SCAN relaxation and search for lower states of the perfect supercell, in the DFT code (300 atoms): 58 s on one H200.", "DD-r²SCAN relaxation and search for lower states, in the DFT code, 3 runs (300 atoms): 72 to 128 s each on one H200.", "r²SCAN relaxation and search for lower states of the perfect supercell, in the DFT code (300 atoms): 103 s on 32 vCPUs (AMD EPYC).", "r²SCAN relaxation and search for lower states, in the DFT code, 3 runs (300 atoms): 257 to 570 s each on 32 vCPUs (AMD EPYC)."]}